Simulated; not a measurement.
{"property": "local vibrational modes of a defect", "host": "monoclinic HfO₂", "formula": "HfO2", "defect": "Si on a site of Hf paired with Zr on a site of Hf", "symbol": "Si_Hf–Zr_Hf", "charge": "-1", "space_group_of_the_host": "P2_1/c", "series": ["Local modes of Si on a site of Hf paired with another defect, in monoclinic HfO₂", "Local modes of Si_Hf–Zr_Hf in monoclinic HfO₂, by charge", "Local modes of Si_Hf–Zr_Hf(-1) across hosts"], "method": "Every value is calculated by DFT, and not measured, in the plane-wave PAW program VASP 6.6.1, and is in the meta-GGA r²SCAN unless it's under another method's name. The cell has 96 sites, on the lattice of r²SCAN in our DFT code, with one mean-value k-point, a cutoff of 500 eV and the PAW files Hf_sv_GW, O_GW_new, Si and Zr_sv_GW. Its charge has a uniform background, and its forces no correction for that. Each run began with a rough one in PBEsol, from neutral atoms, whose mismatch in charge can set off a BRMIX warning there. The form and spin that it starts from were the lowest at this charge in HSE06, in a search of many sites, shapes and spins in our DFT code, on an earlier build, in which this charge is stable for some Fermi levels. That leaves out states whose carrier spreads into the host's bands. Such a search misses a lower form in about 4% of cases. r²SCAN relaxed that start, and moved the light atom (Si#1) by ±0.02 Å along three axes. The other force constants began as the perfect supercell's in r²SCAN, with guessed springs for new bonds. Those that a local mode needs were then calculated, by further moves along it, until at least 95% of it lay along calculated moves. That analysis is by our own code. To compare methods, the screened hybrid HSE06 and the GGAs PBEsol and RPBE were each set to relax the defect in that cell, and to move it there along the highest of those modes, up to three (only the highest of a degenerate set), allowing for a small change in their shape. All keep that one lattice. Each method's own would change its values. There is no dispersion term, spin–orbit coupling, temperature or zero-point expansion of the lattice.", "lab_check": "For modes of heavier atoms, r²SCAN passed a check against 45 measured lines in semiconductors, with none in an oxide. It found no mode for one. Its harmonic values of the rest were 2.0% off on average and 9% at worst, and its changes between defects in one host were 8% off, with the right sign in 269 of the 270 that were over 3%. HSE06 was about 2% off, and PBEsol and RPBE 3 to 4% too low. Over both H and heavier atoms, 45 isotope shifts were 4.6% off. Most of the measured lines were read in abstracts, reviews and tables, and no mode in a gap of the host's bands was among them.", "known_error": "In 95 defects in oxides, nitrides and other crystals with wide gaps, a cell of about twice this size changed local modes by 0.5% on average and 2.6% at most, but for one that relaxed otherwise. A 2×2×2 k-mesh changed those of about 120 defects by 0.2% on average and 3% at most. Harder PAW files at 950 eV changed 115 defects' modes by 0.5% on average and 7% at most. Moving every atom changed three defects' by at most 0.2%. A mode near a band's edge can count as local in one cell and not in another, and one can be missed if it's weakly localised, above all in a gap, or if it lies mostly on a displaced neighbour. Under 1,000 cm⁻¹ HSE06's values, which come from its forces, are now and then rough. ", "definitions": "A local mode here lies outside the perfect crystal's phonon bands (over 1% above their top, or in a gap and 2.5% clear of them), and has at least 30% of its kinetic energy on the light atoms and their neighbours. The defect's other atoms may have modes of their own, which are given apart, and only where they were calculated and lie over 2% above the bands. The point group is that of the atoms within about 3 Å of the defect, to 0.05 Å. Modes that it makes degenerate are given as one, at their mean, since the cell's shape and its k-points can split them, and can lower the point group too. Wavenumbers are harmonic unless they're called anharmonic, and are for each element's commonest isotope. Whether a mode shows in infrared absorption or Raman scattering isn't calculated. A light atom's force constants and own wavenumbers are with every other atom held, along its three principal axes, and aren't lines of a spectrum. Its quartiles are those of the wavenumbers among which its kinetic energy along that axis is shared once all atoms move. Inside the host's bands these are rough, since they rest mostly on the perfect crystal's force constants, and are no sharp lines. A small v is a vacancy.", "structure_in_r²SCAN": {"shape": "One Zr lies on a 7-fold site of Hf, with 7 O at 2.09 to 2.22 Å. One Si lies 0.61 Å from a 7-fold site of Hf, with 3 O at 1.67 to 1.70 Å. Those two atoms are 3.32 Å apart.", "point_group": "C1", "atoms_Å": {"Si#1": "0.000 0.000 0.000", "O#2": "-1.221 -1.136 -0.071", "O#3": "-0.615 1.293 0.860", "O#4": "-0.229 0.507 -1.605", "Zr#5": "1.049 2.006 -2.428"}, "largest_force_left_eV/Å": 0.003}, "electrons_in_r²SCAN": {"net_spin_μB": 1, "moments_in_the_atoms'_spheres_μB": {"Si#1": 0.35, "O#2": 0.05}, "least_gap_within_one_spin_at_the_k_point_eV": 2.19, "energies_of_other_net_spins_above_it_unrelaxed_eV": {"3 μB": 4.79}}, "top_of_the_host's_phonon_bands_in_r²SCAN": "820 cm⁻¹, from the force constants of a perfect cell of 144 sites. Those lack the long-range field of the longest longitudinal optical waves, which may lie higher, or in a gap. Without that field a gap among the optical bands can also close, and a mode in it then isn't listed.", "local_modes": [{"r²SCAN_wavenumber_cm⁻¹": 876, "degeneracy": 1, "lies": "7% above the host's phonon bands", "motion": "It mainly stretches O#2–Si#1.", "shares_of_its_kinetic_energy": {"O#2": 0.7, "Si#1": 0.15, "O#4": 0.06}, "moves_for_a_longest_of_1": {"Si#1": "0.26 0.22 0.07", "O#2": "-0.68 -0.73 0.10", "O#3": "-0.03 0.07 0.05", "O#4": "0.04 0.14 -0.25"}, "changes_of_bonds_with_those_moves": {"Si#1–O#2": 1.33, "Si#1–O#4": 0.31}, "isotopes_in_r²SCAN": [{"change": "³⁰Si in place of ²⁸Si at Si#1", "wavenumber_cm⁻¹": 872, "shift_cm⁻¹": -4.1}, {"change": "¹⁸O in place of ¹⁶O at O#2", "wavenumber_cm⁻¹": 842, "shift_cm⁻¹": -34.0}], "by_method_cm⁻¹": {"r²SCAN": 876, "HSE06": 882, "PBEsol": 826, "RPBE": 838}, "methods'_range_as_%_of_their_mean": 6.5}, {"r²SCAN_wavenumber_cm⁻¹": 844, "degeneracy": 1, "lies": "3% above the host's phonon bands, but so near them that the longest longitudinal optical waves, which the cell lacks, may reach it", "motion": "It mainly stretches O#3–Si#1.", "shares_of_its_kinetic_energy": {"O#3": 0.62, "Si#1": 0.2}, "moves_for_a_longest_of_1": {"Si#1": "0.12 -0.35 -0.22", "O#3": "-0.39 0.76 0.52", "O#4": "0.02 0.06 -0.08"}, "changes_of_bonds_with_those_moves": {"Si#1–O#2": -0.13, "Si#1–O#3": 1.43}, "isotopes_in_r²SCAN": [{"change": "³⁰Si in place of ²⁸Si at Si#1", "wavenumber_cm⁻¹": 839, "shift_cm⁻¹": -5.6}, {"change": "¹⁸O in place of ¹⁶O at O#3", "no_value": "It then mixes with other modes, or no longer counts as local."}], "by_method_cm⁻¹": {"r²SCAN": 844, "HSE06": 854, "PBEsol": 793, "RPBE": 794}, "methods'_range_as_%_of_their_mean": 7.3}], "light_atoms_in_r²SCAN": [{"atom": "Si#1", "neighbours_Å": {"O#2": 1.669, "O#3": 1.67, "O#4": 1.698}, "principal_axes": [{"axis": "0.30 0.75 0.59", "force_constant_eV/Å²": 33.2, "own_wavenumber_cm⁻¹": 568, "quartiles_cm⁻¹": [380, 450, 760]}, {"axis": "0.35 0.48 -0.80", "force_constant_eV/Å²": 25.1, "own_wavenumber_cm⁻¹": 494, "quartiles_cm⁻¹": [290, 380, 700]}, {"axis": "0.89 -0.44 0.12", "force_constant_eV/Å²": 20.3, "own_wavenumber_cm⁻¹": 444, "quartiles_cm⁻¹": [280, 370, 470]}]}], "bonds_by_method_Å": {"mean from Si#1 to O#2, O#3 and O#4": {"r²SCAN": 1.679, "HSE06": 1.674, "PBEsol": 1.702, "RPBE": 1.705}}, "host_crystal": {"primitive_cell_Å": ["5.1136 0.0000 -0.0068", "0.0000 5.1816 0.0000", "-0.8647 0.0000 5.2237"], "supercell_matrices": {"96 sites": [[0, 0, -2], [2, 0, 1], [-1, -2, 0]]}}, "run_times": ["r²SCAN relaxation, force constants and local modes, in VASP, in the small cell (96 atoms): 5,296 s on 32 vCPUs (AMD EPYC).", "HSE06 relaxation and displacements, in VASP, in the small cell (96 atoms): 10,936 s on 32 vCPUs (AMD EPYC).", "PBEsol relaxation and displacements, in VASP, in the small cell (96 atoms): 1,781 s on 32 vCPUs (Intel Xeon).", "RPBE relaxation and displacements, in VASP, in the small cell (96 atoms): 1,604 s on 32 vCPUs (AMD EPYC).", "r²SCAN single point at another spin, in VASP, in the small cell (96 atoms): 326 s on 32 vCPUs (AMD EPYC)."]}